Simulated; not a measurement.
{"formula": "SrZnIn6", "space_group": "P4/mmm", "property": "Bader charges", "method": {"name": "r²SCAN, with Bader's analysis of the density", "program": "our DFT code", "known_error": "In our tests on over 100 crystals, our DFT code's and VASP's mean charges of an element differed by 0.01 e in the median, and by about 0.3 e at most, in perchlorates, where our DFT code's match a calculation with all the electrons."}, "notes": ["Sites are numbered by element in the order of the structure's list, and are given only where an element's atoms differ by 0.05 e or more.", "A Bader charge is not an oxidation state: in a salt it's usually smaller, and in an alloy it also counts how the atoms share the space.", "Our own script averages the atoms' charges, and gives any maximum of the density on a bond between two like atoms of a non-metal or metalloid to those atoms.", "Electrons between the atoms, as in an electride, count as an atom's unless the density has a maximum there."], "values": {"mean_charges_e": {"Sr": 1.42, "Zn": -0.24, "In": -0.2}, "charges_of_unlike_sites_e": {"In1": -0.43, "In2": -0.08}, "mean_basin_volumes_Å3": {"Sr": 23.0, "Zn": 19.5, "In": 29.0}}, "structure": {"cell": {"a": 4.976, "c": 8.751}, "sites": [["Sr", "1a", 0, 0, 0], ["Zn", "1b", 0, 0, 0.5], ["In", "2h", 0.5, 0.5, 0.1576], ["In", "4i", 0, 0.5, 0.3315]], "relaxed_in": "r²SCAN", "starting_structure": "a guess, made by putting other elements into a known structure and scaling its cell"}, "ground_state": {"method": "r²SCAN", "program": "our DFT code", "energy_above_hull_meV_per_atom": 20, "magnetic_order": "none"}, "run_times": {"this_property": ["Our DFT code, r²SCAN single point with Bader charges (8 atoms, 392 k-points): 22 s on 4 vCPUs (AMD EPYC)."]}}